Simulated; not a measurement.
{"material": "amorphous Al₆₈Si₂₇Y₅ oxide", "family": "silicate, aluminate and oxynitride glasses", "design": {"Al": 68, "Mg": 0, "Sr": 0, "La": 0, "Y": 5, "Sc": 0, "Ta": 0, "Ti": 0, "nitrogen": 0}, "nominal_atomic_percent": {"Al": 25.81, "Si": 10.25, "Y": 1.9, "O": 62.05}, "method": "One small cell of this glass, which a learned potential quenched from the melt. r²SCAN in the DFT code relaxed the atoms without spin, in a cell whose volume the potential had set, and HSE06 was run on the result. A gap lies between a cell's highest filled and lowest empty levels at Γ, so tail and defect states count. The formation energy is from the elements' crystals and O₂ and N₂ molecules, with no correction. The quench is many orders of magnitude faster than any real melt's, and the glass has no hydrogen or pores, so a deposited film may be denser or lighter. This composition may crystallise or unmix when it is really melted.", "check_against_measurements": "None of these values has been checked against measurements.", "atoms_in_the_cell": {"Al": 21, "O": 51, "Si": 9, "Y": 1}, "shows_crystalline_order": false, "formation_energy_ev_per_atom": -3.083, "r2scan_gap_ev": 4.347, "hse06_gap_ev": 5.468, "relaxation": {"converged": true, "steps": 5, "energy_change_ev": -0.053, "largest_force_left_ev_per_angstrom": 0.052}, "structure_from_the_learned_potential": {"cubic_cell_side_angstrom": 10.075, "positions_angstrom": {"Al": [[3.286, 2.749, 3.935], [7.452, 6.662, 10.062], [9.338, 0.283, 3.463], [8.52, 2.389, 5.657], [8.336, 5.386, 2.913], [6.711, 9.919, 5.363], [0.974, 4.07, 6.487], [8.499, 4.719, 7.822], [4.371, 5.502, 4.618], [4.415, 0.055, 7.676], [6.169, 0.259, 2.487], [3.985, 9.884, 4.893], [5.331, 5.539, 1.626], [4.754, 8.568, 0.073], [5.992, 3.975, 9.266], [1.145, 4.421, 9.576], [3.055, 7.431, 2.606], [8.473, 7.964, 2.685], [7.192, 8.809, 7.94], [1.212, 8.522, 4.301], [1.371, 1.148, 5.906]], "O": [[4.948, 4.212, 7.895], [7.195, 8.309, 6.127], [2.621, 3.556, 6.629], [8.263, 6.622, 1.567], [7.601, 3.455, 4.611], [2.986, 1.356, 5.063], [2.676, 3.611, 9.237], [3.179, 7.725, 0.789], [3.39, 2.034, 2.407], [1.291, 7.927, 5.952], [5.029, 4.156, 0.636], [5.186, 9.923, 1.115], [0.265, 3.442, 0.589], [0.214, 2.548, 5.865], [8.046, 7.788, 8.97], [2.431, 4.29, 3.906], [1.415, 0.579, 7.567], [8.121, 2.927, 7.403], [9.98, 8.653, 3.094], [1.051, 8.674, 9.482], [4.874, 3.7, 4.264], [5.544, 9.641, 3.991], [8.104, 6.817, 4.063], [9.023, 1.468, 9.627], [7.737, 9.531, 2.599], [5.528, 8.937, 8.548], [0.622, 0.155, 4.696], [0.182, 4.516, 8.036], [8.083, 5.827, 6.596], [2.956, 8.828, 3.724], [9.721, 1.382, 2.173], [6.696, 4.7, 2.62], [2.756, 7.174, 8.198], [7.454, 5.029, 9.252], [1.445, 1.107, 0.161], [5.905, 6.109, 5.141], [5.352, 0.493, 6.219], [1.31, 6.044, 0.06], [3.365, 6.339, 5.747], [5.752, 6.959, 0.568], [8.142, 0.81, 4.889], [3.346, 9.774, 9.207], [7.675, 0.398, 7.694], [6.538, 2.301, 9.376], [9.914, 4.774, 2.991], [6.288, 2.0, 2.729], [0.578, 5.305, 5.395], [4.296, 6.193, 2.896], [1.609, 6.738, 3.35], [3.572, 8.962, 6.456], [4.031, 1.776, 8.123]], "Si": [[2.017, 7.369, 9.647], [7.823, 1.724, 8.593], [6.359, 3.345, 3.582], [3.59, 3.334, 7.887], [2.706, 7.527, 6.58], [1.099, 5.247, 3.88], [1.721, 0.021, 9.035], [7.299, 6.714, 5.542], [0.048, 1.873, 0.712]], "Y": [[3.978, 1.868, 0.502]]}}, "structure_relaxed_by_dft": {"cubic_cell_side_angstrom": 10.075, "positions_angstrom": {"Al": [[3.276, 2.752, 3.948], [7.459, 6.655, 10.057], [9.347, 0.278, 3.459], [8.526, 2.399, 5.643], [8.332, 5.376, 2.916], [6.711, 9.941, 5.372], [0.981, 4.073, 6.49], [8.503, 4.723, 7.822], [4.378, 5.503, 4.631], [4.422, 0.067, 7.68], [6.169, 0.25, 2.494], [3.989, 9.888, 4.899], [5.306, 5.53, 1.612], [4.742, 8.581, 0.059], [5.987, 3.963, 9.257], [1.152, 4.414, 9.586], [3.044, 7.429, 2.617], [8.487, 7.964, 2.671], [7.214, 8.806, 7.945], [1.207, 8.524, 4.312], [1.366, 1.142, 5.915]], "O": [[4.939, 4.213, 7.899], [7.195, 8.319, 6.126], [2.62, 3.548, 6.639], [8.281, 6.612, 1.563], [7.614, 3.476, 4.593], [2.975, 1.35, 5.066], [2.684, 3.619, 9.25], [3.178, 7.71, 0.781], [3.363, 2.029, 2.424], [1.288, 7.935, 5.957], [5.025, 4.132, 0.634], [5.175, 9.925, 1.124], [0.275, 3.436, 0.601], [0.217, 2.554, 5.852], [8.064, 7.782, 8.973], [2.416, 4.281, 3.888], [1.408, 0.576, 7.579], [8.119, 2.934, 7.383], [9.991, 8.657, 3.082], [1.045, 8.677, 9.488], [4.879, 3.708, 4.253], [5.548, 9.647, 4.001], [8.122, 6.817, 4.063], [9.026, 1.472, 9.62], [7.742, 9.525, 2.594], [5.548, 8.957, 8.551], [0.616, 0.152, 4.702], [0.182, 4.503, 8.04], [8.08, 5.836, 6.601], [2.95, 8.83, 3.724], [9.722, 1.381, 2.173], [6.695, 4.7, 2.601], [2.737, 7.155, 8.192], [7.457, 5.021, 9.252], [1.45, 1.109, 0.164], [5.912, 6.127, 5.13], [5.352, 0.512, 6.22], [1.28, 6.053, 0.06], [3.371, 6.341, 5.747], [5.762, 6.949, 0.564], [8.132, 0.829, 4.873], [3.352, 9.769, 9.216], [7.694, 0.395, 7.674], [6.538, 2.289, 9.353], [9.907, 4.765, 3.009], [6.288, 1.996, 2.733], [0.584, 5.311, 5.404], [4.29, 6.19, 2.897], [1.598, 6.731, 3.35], [3.582, 8.966, 6.458], [4.03, 1.778, 8.137]], "Si": [[2.001, 7.366, 9.636], [7.83, 1.725, 8.573], [6.362, 3.348, 3.575], [3.591, 3.324, 7.902], [2.707, 7.534, 6.577], [1.097, 5.244, 3.887], [1.726, 0.019, 9.044], [7.305, 6.725, 5.536], [0.047, 1.867, 0.709]], "Y": [[3.944, 1.861, 0.524]]}}, "run_times": ["a learned potential's quench at 7 K/ps in LAMMPS, 4 melts to a run, 4 runs (398 to 403 atoms): 2,782 to 4,896 s each on 4 vCPUs (AMD EPYC, Intel Xeon).", "a learned potential's quench of 6 small cells in LAMMPS (79 atoms): 224 s on 4 vCPUs (AMD EPYC).", "r²SCAN relaxation, 6 runs (79 to 82 atoms): 22 to 42 s each on 16 vCPUs (AMD EPYC).", "r²SCAN single point, 6 runs (79 to 82 atoms): 5 to 12 s each on 16 vCPUs (AMD EPYC).", "HSE06 single point, 6 runs (79 to 82 atoms): 18 to 23 s each on 16 vCPUs (AMD EPYC)."]}